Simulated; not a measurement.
{"material": "amorphous Si₃₈Sr₃₁Mg₂₂La₉ oxynitride with 7% N", "family": "silicate, aluminate and oxynitride glasses", "design": {"Al": 0, "Mg": 22, "Sr": 31, "La": 9, "Y": 0, "Sc": 0, "Ta": 0, "Ti": 0, "nitrogen": 7}, "nominal_atomic_percent": {"Si": 15.99, "Sr": 13.04, "Mg": 9.26, "La": 3.79, "O": 53.87, "N": 4.05}, "method": "One small cell of this glass, which a learned potential quenched from the melt. r²SCAN in the DFT code relaxed the atoms without spin, in a cell whose volume the potential had set, and HSE06 was run on the result. A gap lies between a cell's highest filled and lowest empty levels at Γ, so tail and defect states count. The formation energy is from the elements' crystals and O₂ and N₂ molecules, with no correction. The quench is many orders of magnitude faster than any real melt's, and the glass has no hydrogen or pores, so a deposited film may be denser or lighter. This composition may crystallise, unmix or lose nitrogen when it is really melted.", "check_against_measurements": "None of these values has been checked against measurements.", "atoms_in_the_cell": {"La": 3, "Mg": 7, "N": 3, "O": 43, "Si": 13, "Sr": 10}, "shows_crystalline_order": false, "formation_energy_ev_per_atom": -3.03, "r2scan_gap_ev": 3.541, "hse06_gap_ev": 4.48, "relaxation": {"converged": true, "steps": 6, "energy_change_ev": -0.095, "largest_force_left_ev_per_angstrom": 0.061}, "structure_from_the_learned_potential": {"cubic_cell_side_angstrom": 10.442, "positions_angstrom": {"La": [[2.405, 9.018, 8.217], [8.44, 3.349, 8.266], [2.78, 5.772, 6.178]], "Mg": [[4.935, 2.429, 4.619], [9.567, 8.24, 9.524], [5.576, 7.259, 5.985], [2.159, 5.484, 2.974], [0.983, 5.824, 9.301], [8.476, 9.213, 7.149], [3.529, 1.424, 1.99]], "N": [[6.521, 10.168, 0.932], [6.941, 9.758, 3.63], [9.37, 10.313, 0.059]], "O": [[6.544, 3.147, 6.971], [2.864, 6.745, 1.682], [1.518, 0.312, 9.789], [4.52, 9.388, 9.493], [1.155, 9.17, 4.823], [2.231, 4.252, 9.085], [8.243, 0.308, 5.866], [9.6, 7.435, 5.501], [1.299, 6.489, 4.375], [7.941, 1.638, 2.531], [5.36, 1.501, 2.687], [9.002, 4.923, 6.417], [0.703, 6.155, 7.341], [6.582, 8.865, 6.28], [8.351, 4.945, 1.94], [5.283, 5.469, 2.017], [5.271, 7.755, 0.891], [10.063, 8.185, 3.003], [4.245, 5.586, 10.15], [7.336, 1.637, 9.613], [8.738, 7.233, 7.877], [3.578, 3.06, 0.666], [5.364, 5.636, 7.213], [3.697, 7.794, 6.37], [4.789, 3.452, 8.809], [1.314, 3.777, 2.747], [6.107, 6.564, 4.27], [7.415, 9.503, 8.881], [3.102, 0.322, 7.063], [5.562, 0.747, 5.498], [10.009, 4.779, 10.173], [10.28, 9.684, 8.02], [7.44, 4.795, 9.878], [0.423, 2.261, 4.742], [10.287, 1.899, 8.632], [1.038, 7.694, 9.782], [3.788, 9.917, 1.591], [8.515, 7.032, 0.278], [3.05, 2.029, 4.035], [3.766, 5.263, 4.104], [6.098, 3.903, 3.942], [1.358, 1.183, 2.379], [3.967, 3.542, 6.348]], "Si": [[6.823, 10.164, 5.257], [8.643, 5.406, 0.406], [6.698, 0.548, 2.506], [1.519, 2.367, 3.539], [5.331, 5.293, 3.678], [7.716, 0.107, 10.126], [4.977, 9.409, 0.609], [5.228, 4.007, 7.284], [3.661, 4.054, 9.831], [0.365, 7.823, 4.406], [4.313, 6.437, 1.112], [10.414, 0.357, 9.235], [9.608, 6.379, 6.785]], "Sr": [[0.915, 2.746, 0.437], [1.792, 2.203, 6.918], [5.471, 0.739, 7.952], [8.605, 3.766, 4.137], [6.436, 3.259, 1.181], [1.397, 9.054, 1.353], [9.657, 0.225, 3.807], [7.675, 7.58, 2.588], [3.478, 9.862, 4.843], [6.504, 7.074, 9.074]]}}, "structure_relaxed_by_dft": {"cubic_cell_side_angstrom": 10.442, "positions_angstrom": {"La": [[2.352, 8.99, 8.208], [8.425, 3.373, 8.271], [2.775, 5.77, 6.184]], "Mg": [[4.917, 2.41, 4.618], [9.54, 8.26, 9.562], [5.598, 7.235, 5.967], [2.152, 5.486, 2.988], [0.969, 5.861, 9.331], [8.502, 9.196, 7.147], [3.541, 1.414, 1.982]], "N": [[6.51, 10.203, 0.926], [6.991, 9.776, 3.642], [9.39, 10.329, 0.063]], "O": [[6.539, 3.125, 6.961], [2.876, 6.747, 1.709], [1.527, 0.324, 9.763], [4.523, 9.361, 9.487], [1.192, 9.149, 4.765], [2.231, 4.294, 9.11], [8.249, 0.296, 5.886], [9.618, 7.515, 5.548], [1.25, 6.457, 4.384], [7.932, 1.66, 2.523], [5.352, 1.484, 2.713], [9.091, 4.949, 6.412], [0.744, 6.253, 7.373], [6.593, 8.851, 6.269], [8.379, 4.925, 1.929], [5.289, 5.458, 2.026], [5.276, 7.754, 0.912], [10.027, 8.166, 3.01], [4.249, 5.601, 10.165], [7.358, 1.647, 9.611], [8.75, 7.224, 7.907], [3.582, 3.05, 0.648], [5.34, 5.607, 7.193], [3.71, 7.762, 6.345], [4.786, 3.463, 8.803], [1.318, 3.774, 2.732], [6.135, 6.536, 4.266], [7.442, 9.494, 8.897], [3.096, 0.291, 7.04], [5.569, 0.736, 5.503], [9.978, 4.796, 10.148], [10.29, 9.685, 8.028], [7.415, 4.808, 9.887], [0.405, 2.25, 4.705], [10.268, 1.909, 8.628], [1.012, 7.719, 9.841], [3.789, 9.915, 1.579], [8.477, 7.038, 0.292], [3.031, 2.017, 4.028], [3.771, 5.257, 4.108], [6.088, 3.88, 3.936], [1.353, 1.194, 2.344], [3.966, 3.492, 6.336]], "Si": [[6.838, 10.166, 5.272], [8.623, 5.417, 0.404], [6.7, 0.559, 2.521], [1.511, 2.356, 3.514], [5.332, 5.274, 3.684], [7.733, 0.116, 10.129], [4.978, 9.409, 0.603], [5.217, 3.977, 7.261], [3.665, 4.064, 9.83], [0.357, 7.819, 4.396], [4.32, 6.434, 1.138], [10.42, 0.368, 9.228], [9.647, 6.422, 6.803]], "Sr": [[0.888, 2.748, 0.433], [1.768, 2.145, 6.883], [5.454, 0.724, 7.958], [8.63, 3.789, 4.111], [6.44, 3.264, 1.196], [1.381, 9.094, 1.36], [9.633, 0.202, 3.805], [7.64, 7.607, 2.572], [3.512, 9.814, 4.83], [6.488, 7.104, 9.073]]}}, "run_times": ["a learned potential's quench at 7 K/ps in LAMMPS, 4 melts to a run, 4 runs (399 to 402 atoms): 2,130 to 3,711 s each on 4 vCPUs (AMD EPYC).", "a learned potential's quench of 6 small cells in LAMMPS (79 atoms): 221 s on 4 vCPUs (AMD EPYC).", "r²SCAN relaxation, 6 runs (76 to 80 atoms): 43 to 130 s each on 16 vCPUs (Intel Xeon).", "r²SCAN single point, 6 runs (76 to 80 atoms): 6 to 19 s each on 16 vCPUs (AMD EPYC, Intel Xeon).", "HSE06 single point, 6 runs (76 to 80 atoms): 26 to 40 s each on 16 vCPUs (Intel Xeon)."]}